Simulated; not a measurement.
{"series": "Thermal ALD on hexagonal MoSi₂(10-11) with Si2Cl6 and then H2", "what_changes": "the metal's precursor", "about": "These values are gathered from the members' own records, and the series may have further members that aren't given here. A pair of members is compared in the methods that have both. The methods disagree on it if two put it in opposite orders, each by more than any stated margin, and it's otherwise too close to tell if one is within that margin. Signs are counted likewise. A percentage is null where the mean size is within the margin. Agreement between methods doesn't show that they're right.", "quantities": [{"quantity": "the lowest temperature at which the precursor by itself goes on depositing its metal, or a carbide, nitride, oxide or phosphide of it, in K", "methods_and_checks": ["Our own mean-field simulations of thermal ALD on one face of the film, every 25 °C from 50 to 650 °C, with rate constants from plane-wave DFT: rev-vdW-DF2's structures and vibrations, and each functional's single points. Doses are 10 Pa of the precursor for 2 s and 100 Pa of each co-reactant for 10 s. optB88-vdW is close kin to rev-vdW-DF2, and RPBE has no dispersion, which can give a molecule a false barrier to landing. The model has only the film's own surface and buries free carbon only where a quantity says so, so it can miss the decomposition that ends a real window. It assumes that by-products never return, so that an uphill cycle can run, that a dose of Si or B limits itself, and that just one layer of a compound film can react in a cycle, and mixes freely. It also assumes that H and a co-reactant's own species don't crowd the precursor's, though in DFT's layers they do. Many windows rest on that, so a note gives rev-vdW-DF2's value with shared crowding where it differs. Each cycle has its own list of steps, whose choice can change a carbon-bearing precursor's growth hundreds of times, and decide whether there is any. A full layer can jam, since a step's products need their whole size in it, which can give a false lack of growth. Growth can be very sensitive to those sizes: making one residue 7% smaller cut one cycle's a hundredfold, and giving fragments that differ only in H their own sizes, in place of one, moved some onsets by over 200 K, in several functionals alike. Growth counts as the film's where it's near its composition, the precursor doesn't go on depositing with its residues, and no one foreign solid stays favoured, with over one atom a nm² of its foreign elements on the face, through all the doses (in unlimited growth, the precursor's) of the last cycle, or of most of the last ones where they swing. One usually is after some dose, so a real film may be impure. Growth doesn't count as self-limited where a longer dose of the precursor, or of a co-reactant with Al or Zn, was found to raise the deposit steeply, to several layers. All four functionals put every checked deposition from a halide, a carbonyl or RuO4 too far uphill, by about half of its enthalpy's mean size, so a lack of growth, or etching, may be false even where they agree. This model missed our pass mark against published processes (70% of each outcome right, and temperatures within 50 K, better than guessing their median and 75% in order). So did an earlier version, whose cases guided its changes. It ran at its own doses, on flat faces, and is fitted to no case, but wasn't built blind to any. Growth counted, self-limited or not, at any temperature that the paper tried, unless one foreign solid stayed favoured. The figures are rev-vdW-DF2's. Its new cases are too few for a pass. Of 6 processes that grew the metal, it grew it in 3, but all of those are just old cases with one more dose. In 6 that grew an oxide or a nitride, it grew no metal, but nothing else either. For 7 precursors, its temperatures of decomposition were a mean 219 K from the published ones (42% of the absolute temperature; +162 K with its sign), or 120 K (23%; +40 K) if their carbon can become graphite, against 85 K for guessing their median. Many of the published ones are only upper bounds, and one is disputed. On the old cases, which are no test of the changes, it grew the metal in 19 of the 24 that did (RPBE in 4, and rev-vdW-DF2 in 2 if every adsorbate crowds every other), and wrongly in 3 of the 11 that didn't. It was off by 78 K (16%; +58 K) in 18 lowest reported temperatures of growth, against 47 K for guessing, and by 267 K (50%; +255 K) in 8 of decomposition, or 126 K (24%; +37 K) with graphite, against 86 K. Temperatures outside 50 to 650 °C count as those ends, and without graphite 9 of the 15 precursors didn't decompose below 650 °C. Most of the processes that grew the metal burn the ligands of Ru, Rh or Ir, and none confirms the model's growth from a chloride, or of a silicide or an aluminide. The model also missed our pass mark on published processes for Co, Cu, Ni, Pt, W and four nitrides, with no silicide or aluminide among them. They were listed beforehand, but the model was then changed after runs on closely related cycles, and a few weren't calculated. In rev-vdW-DF2 it grew the metal in 13 of 15 that did (7 if every adsorbate crowds every other, and 4 in RPBE), though two of those were only a Cu precursor's own decomposition. The count stayed at 13 until more of nitrogen's steps were added, which made it 14, but that came after these results had been seen, so the gain is no test. It grew the metal in just 2 of 12 more that had been set aside as poorer tests. It grew a conducting nitride in 2 of 10 that did, and only from 450 °C. Of 28 that gave an oxide, another nitride or nothing, it wrongly grew the conductor in 11 (4 with that crowding), and nothing in 14. With O₂ or O₃ as the only co-reactant, all 12 processes of Co, Cu, Ni and W really gave oxides, but it gave the metal in 7. It was off by a mean 122 K (23% of the absolute temperature; +89 K with its sign) in 11 lowest reported temperatures of growth, most of all on the nitrides, against 79 K for guessing their median. In 11 temperatures of decomposition, many only bounds and none on Cu or Ni, it was off by 264 K (51%; +264 K), or 135 K (26%; +84 K) with graphite, against 66 K. Those figures count as 650 °C the 2 that didn't grow below that, and the 7 that didn't decompose (1 with graphite)."], "members": [{"member": "Mo((CH3)3CN)2(N(CH3)2)2", "note": "No temperature can be given in RPBE. Any metal from the precursor by itself grows at this compound face's rates, though it would soon cover the face, so such growth may be false. The precursor's carbon has no sink in the model's main runs, so any that stays shuts the face, and limits the growth by assumption. A lack of deposition by the precursor alone, or a window's upper end, is therefore no sign that it's stable. In the other limit, if its carbon can also become graphite with no barrier, which may be too easy, the precursor alone first goes on depositing at 550 °C in rev-vdW-DF2. Only bare C atoms and chains become graphite, so any other fragments can jam the face, and delay that by over 100 K. Near or below the simulated amounts of N*, DFT's layers rebuild the face or react, so their saturation is unsure, and a real face may go on reacting.", "r²SCAN+rVV10": 923.0}, {"member": "Mo(C6H6)2", "note": "No temperature can be given in rev-vdW-DF2, r²SCAN+rVV10, optB88-vdW and RPBE. The precursor's carbon has no sink in the model's main runs, so any that stays shuts the face, and limits the growth by assumption. A lack of deposition by the precursor alone, or a window's upper end, is therefore no sign that it's stable. In the other limit, if its carbon can also become graphite with no barrier, which may be too easy, the precursor alone first goes on depositing at 525 °C in rev-vdW-DF2. Only bare C atoms and chains become graphite, so any other fragments can jam the face, and delay that by over 100 K."}, {"member": "Mo(CO)6", "note": "No temperature can be given in rev-vdW-DF2, r²SCAN+rVV10, optB88-vdW and RPBE. The precursor's carbon has no sink in the model's main runs, so any that stays shuts the face, and limits the growth by assumption. A lack of deposition by the precursor alone, or a window's upper end, is therefore no sign that it's stable. In the other limit, if its carbon can also become graphite with no barrier, which may be too easy, the precursor alone still stops up to 650 °C in rev-vdW-DF2. Other residues, or fragments that don't reach bare C, can still shut the face, so that is no sign of stability either."}, {"member": "Mo(N(CH3)2)4", "note": "No temperature can be given in RPBE. Perhaps lower in rev-vdW-DF2 and optB88-vdW. Any metal from the precursor by itself grows at this compound face's rates, though it would soon cover the face, so such growth may be false. The precursor's carbon has no sink in the model's main runs, so any that stays shuts the face, and limits the growth by assumption. A lack of deposition by the precursor alone, or a window's upper end, is therefore no sign that it's stable. In the other limit, if its carbon can also become graphite with no barrier, which may be too easy, the precursor alone first goes on depositing at 50 °C in rev-vdW-DF2. Only bare C atoms and chains become graphite, so any other fragments can jam the face, and delay that by over 100 K. Near or below the simulated amounts of N*, DFT's layers rebuild the face or react, so their saturation is unsure, and a real face may go on reacting.", "rev-vdW-DF2": 323.0, "r²SCAN+rVV10": 348.0, "optB88-vdW": 323.0}, {"member": "Mo(PF3)6", "note": "None up to 923 K in rev-vdW-DF2, r²SCAN+rVV10, optB88-vdW and RPBE."}, {"member": "MoBr4", "note": "None up to 923 K in r²SCAN+rVV10 and RPBE. Any metal from the precursor by itself grows at this compound face's rates, though it would soon cover the face, so such growth may be false. MoBr3 leaves as fast as its vapour pressure in the model allows at 400 °C in r²SCAN+rVV10. That rate is an upper bound, and the pressure can be several powers of ten off, so any etching, onset or end of growth there is unsure. Near or below the simulated amounts of Br*, DFT's layers rebuild the face or react, so their saturation is unsure, and a real face may go on reacting.", "rev-vdW-DF2": 648.0, "optB88-vdW": 698.0}, {"member": "MoCl4", "note": "None up to 923 K in rev-vdW-DF2, r²SCAN+rVV10, optB88-vdW and RPBE. Near or below the simulated amounts of Cl*, DFT's layers rebuild the face or react, so their saturation is unsure, and a real face may go on reacting."}, {"member": "MoCl5", "note": "None up to 923 K in rev-vdW-DF2, r²SCAN+rVV10, optB88-vdW and RPBE. Near or below the simulated amounts of Cl*, DFT's layers rebuild the face or react, so their saturation is unsure, and a real face may go on reacting."}, {"member": "MoF5", "note": "None up to 923 K in rev-vdW-DF2, r²SCAN+rVV10, optB88-vdW and RPBE. MoF4 leaves as fast as its vapour pressure in the model allows at 100 °C in rev-vdW-DF2; 150 °C in optB88-vdW. That rate is an upper bound, and the pressure can be several powers of ten off, so any etching, onset or end of growth there is unsure. Near or below the simulated amounts of F*, DFT's layers rebuild the face or react, so their saturation is unsure, and a real face may go on reacting."}, {"member": "MoF6", "note": "None up to 923 K in rev-vdW-DF2, r²SCAN+rVV10, optB88-vdW and RPBE. Near or below the simulated amounts of F*, DFT's layers rebuild the face or react, so their saturation is unsure, and a real face may go on reacting."}, {"member": "MoH2Cp2", "note": "No temperature can be given in r²SCAN+rVV10 and RPBE. With shared crowding, 748 K. Any metal from the precursor by itself grows at this compound face's rates, though it would soon cover the face, so such growth may be false. The precursor's carbon has no sink in the model's main runs, so any that stays shuts the face, and limits the growth by assumption. A lack of deposition by the precursor alone, or a window's upper end, is therefore no sign that it's stable. In the other limit, if its carbon can also become graphite with no barrier, which may be too easy, the precursor alone first goes on depositing at 450 °C in rev-vdW-DF2. Only bare C atoms and chains become graphite, so any other fragments can jam the face, and delay that by over 100 K."}, {"member": "MoI4", "note": "Any metal from the precursor by itself grows at this compound face's rates, though it would soon cover the face, so such growth may be false. MoI3 leaves as fast as its vapour pressure in the model allows at 425 °C in r²SCAN+rVV10. That rate is an upper bound, and the pressure can be several powers of ten off, so any etching, onset or end of growth there is unsure. In rev-vdW-DF2 MoI4's dose is over 10,000 times its vapour pressure at 50 to 75 °C, so it would probably just condense there. The model doesn't let it, so any growth there may be false. Near or below the simulated amounts of I*, DFT's layers rebuild the face or react, so their saturation is unsure, and a real face may go on reacting.", "rev-vdW-DF2": 423.0, "r²SCAN+rVV10": 498.0, "optB88-vdW": 423.0}, {"member": "MoO2Br2", "note": "None up to 923 K in rev-vdW-DF2, r²SCAN+rVV10, optB88-vdW and RPBE. MoOBr3 or SiO leaves as fast as its vapour pressure in the model allows at 575 °C in rev-vdW-DF2; 75 °C in optB88-vdW. That rate is an upper bound, and the pressure can be several powers of ten off, so any etching, onset or end of growth there is unsure. Near or below the simulated amounts of O*, DFT's layers rebuild the face or react, so their saturation is unsure, and a real face may go on reacting."}, {"member": "MoO2Cl2", "note": "None up to 923 K in rev-vdW-DF2, r²SCAN+rVV10, optB88-vdW and RPBE. Near or below the simulated amounts of O*, DFT's layers rebuild the face or react, so their saturation is unsure, and a real face may go on reacting."}, {"member": "MoOCl4", "note": "None up to 923 K in rev-vdW-DF2, r²SCAN+rVV10, optB88-vdW and RPBE. Near or below the simulated amounts of Cl* and O*, DFT's layers rebuild the face or react, so their saturation is unsure, and a real face may go on reacting."}]}, {"quantity": "the lowest temperature at which one dose of the precursor by itself leaves a C atom a nm² in broken ligands, in K", "methods_and_checks": ["Our own mean-field simulations of thermal ALD on one face of the film, every 25 °C from 50 to 650 °C, with rate constants from plane-wave DFT: rev-vdW-DF2's structures and vibrations, and each functional's single points. Doses are 10 Pa of the precursor for 2 s and 100 Pa of each co-reactant for 10 s. optB88-vdW is close kin to rev-vdW-DF2, and RPBE has no dispersion, which can give a molecule a false barrier to landing. The model has only the film's own surface and buries free carbon only where a quantity says so, so it can miss the decomposition that ends a real window. It assumes that by-products never return, so that an uphill cycle can run, that a dose of Si or B limits itself, and that just one layer of a compound film can react in a cycle, and mixes freely. It also assumes that H and a co-reactant's own species don't crowd the precursor's, though in DFT's layers they do. Many windows rest on that, so a note gives rev-vdW-DF2's value with shared crowding where it differs. Each cycle has its own list of steps, whose choice can change a carbon-bearing precursor's growth hundreds of times, and decide whether there is any. A full layer can jam, since a step's products need their whole size in it, which can give a false lack of growth. Growth can be very sensitive to those sizes: making one residue 7% smaller cut one cycle's a hundredfold, and giving fragments that differ only in H their own sizes, in place of one, moved some onsets by over 200 K, in several functionals alike. Growth counts as the film's where it's near its composition, the precursor doesn't go on depositing with its residues, and no one foreign solid stays favoured, with over one atom a nm² of its foreign elements on the face, through all the doses (in unlimited growth, the precursor's) of the last cycle, or of most of the last ones where they swing. One usually is after some dose, so a real film may be impure. Growth doesn't count as self-limited where a longer dose of the precursor, or of a co-reactant with Al or Zn, was found to raise the deposit steeply, to several layers. All four functionals put every checked deposition from a halide, a carbonyl or RuO4 too far uphill, by about half of its enthalpy's mean size, so a lack of growth, or etching, may be false even where they agree. This model missed our pass mark against published processes (70% of each outcome right, and temperatures within 50 K, better than guessing their median and 75% in order). So did an earlier version, whose cases guided its changes. It ran at its own doses, on flat faces, and is fitted to no case, but wasn't built blind to any. Growth counted, self-limited or not, at any temperature that the paper tried, unless one foreign solid stayed favoured. The figures are rev-vdW-DF2's. Its new cases are too few for a pass. Of 6 processes that grew the metal, it grew it in 3, but all of those are just old cases with one more dose. In 6 that grew an oxide or a nitride, it grew no metal, but nothing else either. For 7 precursors, its temperatures of decomposition were a mean 219 K from the published ones (42% of the absolute temperature; +162 K with its sign), or 120 K (23%; +40 K) if their carbon can become graphite, against 85 K for guessing their median. Many of the published ones are only upper bounds, and one is disputed. On the old cases, which are no test of the changes, it grew the metal in 19 of the 24 that did (RPBE in 4, and rev-vdW-DF2 in 2 if every adsorbate crowds every other), and wrongly in 3 of the 11 that didn't. It was off by 78 K (16%; +58 K) in 18 lowest reported temperatures of growth, against 47 K for guessing, and by 267 K (50%; +255 K) in 8 of decomposition, or 126 K (24%; +37 K) with graphite, against 86 K. Temperatures outside 50 to 650 °C count as those ends, and without graphite 9 of the 15 precursors didn't decompose below 650 °C. Most of the processes that grew the metal burn the ligands of Ru, Rh or Ir, and none confirms the model's growth from a chloride, or of a silicide or an aluminide. The model also missed our pass mark on published processes for Co, Cu, Ni, Pt, W and four nitrides, with no silicide or aluminide among them. They were listed beforehand, but the model was then changed after runs on closely related cycles, and a few weren't calculated. In rev-vdW-DF2 it grew the metal in 13 of 15 that did (7 if every adsorbate crowds every other, and 4 in RPBE), though two of those were only a Cu precursor's own decomposition. The count stayed at 13 until more of nitrogen's steps were added, which made it 14, but that came after these results had been seen, so the gain is no test. It grew the metal in just 2 of 12 more that had been set aside as poorer tests. It grew a conducting nitride in 2 of 10 that did, and only from 450 °C. Of 28 that gave an oxide, another nitride or nothing, it wrongly grew the conductor in 11 (4 with that crowding), and nothing in 14. With O₂ or O₃ as the only co-reactant, all 12 processes of Co, Cu, Ni and W really gave oxides, but it gave the metal in 7. It was off by a mean 122 K (23% of the absolute temperature; +89 K with its sign) in 11 lowest reported temperatures of growth, most of all on the nitrides, against 79 K for guessing their median. In 11 temperatures of decomposition, many only bounds and none on Cu or Ni, it was off by 264 K (51%; +264 K), or 135 K (26%; +84 K) with graphite, against 66 K. Those figures count as 650 °C the 2 that didn't grow below that, and the 7 that didn't decompose (1 with graphite)."], "members": [{"member": "Mo((CH3)3CN)2(N(CH3)2)2", "note": "None up to 923 K in RPBE. Perhaps lower in rev-vdW-DF2, r²SCAN+rVV10 and optB88-vdW. Any metal from the precursor by itself grows at this compound face's rates, though it would soon cover the face, so such growth may be false. The precursor's carbon has no sink in the model's main runs, so any that stays shuts the face, and limits the growth by assumption. A lack of deposition by the precursor alone, or a window's upper end, is therefore no sign that it's stable. In the other limit, if its carbon can also become graphite with no barrier, which may be too easy, the precursor alone first goes on depositing at 550 °C in rev-vdW-DF2. Only bare C atoms and chains become graphite, so any other fragments can jam the face, and delay that by over 100 K. Near or below the simulated amounts of N*, DFT's layers rebuild the face or react, so their saturation is unsure, and a real face may go on reacting.", "r²SCAN+rVV10": 323.0, "optB88-vdW": 323.0}, {"member": "Mo(C6H6)2", "note": "None up to 923 K in RPBE. The precursor's carbon has no sink in the model's main runs, so any that stays shuts the face, and limits the growth by assumption. A lack of deposition by the precursor alone, or a window's upper end, is therefore no sign that it's stable. In the other limit, if its carbon can also become graphite with no barrier, which may be too easy, the precursor alone first goes on depositing at 525 °C in rev-vdW-DF2. Only bare C atoms and chains become graphite, so any other fragments can jam the face, and delay that by over 100 K.", "r²SCAN+rVV10": 423.0, "optB88-vdW": 598.0}, {"member": "Mo(CO)6", "note": "None up to 923 K in rev-vdW-DF2, r²SCAN+rVV10, optB88-vdW and RPBE. The precursor's carbon has no sink in the model's main runs, so any that stays shuts the face, and limits the growth by assumption. A lack of deposition by the precursor alone, or a window's upper end, is therefore no sign that it's stable. In the other limit, if its carbon can also become graphite with no barrier, which may be too easy, the precursor alone still stops up to 650 °C in rev-vdW-DF2. Other residues, or fragments that don't reach bare C, can still shut the face, so that is no sign of stability either."}, {"member": "Mo(N(CH3)2)4", "note": "None up to 923 K in RPBE. Perhaps lower in rev-vdW-DF2, r²SCAN+rVV10 and optB88-vdW. With shared crowding, none. Any metal from the precursor by itself grows at this compound face's rates, though it would soon cover the face, so such growth may be false. The precursor's carbon has no sink in the model's main runs, so any that stays shuts the face, and limits the growth by assumption. A lack of deposition by the precursor alone, or a window's upper end, is therefore no sign that it's stable. In the other limit, if its carbon can also become graphite with no barrier, which may be too easy, the precursor alone first goes on depositing at 50 °C in rev-vdW-DF2. Only bare C atoms and chains become graphite, so any other fragments can jam the face, and delay that by over 100 K. Near or below the simulated amounts of N*, DFT's layers rebuild the face or react, so their saturation is unsure, and a real face may go on reacting.", "r²SCAN+rVV10": 323.0, "optB88-vdW": 323.0}, {"member": "MoH2Cp2", "note": "None up to 923 K in RPBE. Perhaps lower in rev-vdW-DF2, r²SCAN+rVV10 and optB88-vdW. Any metal from the precursor by itself grows at this compound face's rates, though it would soon cover the face, so such growth may be false. The precursor's carbon has no sink in the model's main runs, so any that stays shuts the face, and limits the growth by assumption. A lack of deposition by the precursor alone, or a window's upper end, is therefore no sign that it's stable. In the other limit, if its carbon can also become graphite with no barrier, which may be too easy, the precursor alone first goes on depositing at 450 °C in rev-vdW-DF2. Only bare C atoms and chains become graphite, so any other fragments can jam the face, and delay that by over 100 K.", "r²SCAN+rVV10": 323.0, "optB88-vdW": 323.0}]}, {"quantity": "the lowest temperature at which the precursor by itself goes on depositing if its carbon can also become graphite with no barrier, in K", "methods_and_checks": ["Our own mean-field simulations of thermal ALD on one face of the film, every 25 °C from 50 to 650 °C, with rate constants from plane-wave DFT: rev-vdW-DF2's structures and vibrations, and each functional's single points. Doses are 10 Pa of the precursor for 2 s and 100 Pa of each co-reactant for 10 s. optB88-vdW is close kin to rev-vdW-DF2, and RPBE has no dispersion, which can give a molecule a false barrier to landing. The model has only the film's own surface and buries free carbon only where a quantity says so, so it can miss the decomposition that ends a real window. It assumes that by-products never return, so that an uphill cycle can run, that a dose of Si or B limits itself, and that just one layer of a compound film can react in a cycle, and mixes freely. It also assumes that H and a co-reactant's own species don't crowd the precursor's, though in DFT's layers they do. Many windows rest on that, so a note gives rev-vdW-DF2's value with shared crowding where it differs. Each cycle has its own list of steps, whose choice can change a carbon-bearing precursor's growth hundreds of times, and decide whether there is any. A full layer can jam, since a step's products need their whole size in it, which can give a false lack of growth. Growth can be very sensitive to those sizes: making one residue 7% smaller cut one cycle's a hundredfold, and giving fragments that differ only in H their own sizes, in place of one, moved some onsets by over 200 K, in several functionals alike. Growth counts as the film's where it's near its composition, the precursor doesn't go on depositing with its residues, and no one foreign solid stays favoured, with over one atom a nm² of its foreign elements on the face, through all the doses (in unlimited growth, the precursor's) of the last cycle, or of most of the last ones where they swing. One usually is after some dose, so a real film may be impure. Growth doesn't count as self-limited where a longer dose of the precursor, or of a co-reactant with Al or Zn, was found to raise the deposit steeply, to several layers. All four functionals put every checked deposition from a halide, a carbonyl or RuO4 too far uphill, by about half of its enthalpy's mean size, so a lack of growth, or etching, may be false even where they agree. This model missed our pass mark against published processes (70% of each outcome right, and temperatures within 50 K, better than guessing their median and 75% in order). So did an earlier version, whose cases guided its changes. It ran at its own doses, on flat faces, and is fitted to no case, but wasn't built blind to any. Growth counted, self-limited or not, at any temperature that the paper tried, unless one foreign solid stayed favoured. The figures are rev-vdW-DF2's. Its new cases are too few for a pass. Of 6 processes that grew the metal, it grew it in 3, but all of those are just old cases with one more dose. In 6 that grew an oxide or a nitride, it grew no metal, but nothing else either. For 7 precursors, its temperatures of decomposition were a mean 219 K from the published ones (42% of the absolute temperature; +162 K with its sign), or 120 K (23%; +40 K) if their carbon can become graphite, against 85 K for guessing their median. Many of the published ones are only upper bounds, and one is disputed. On the old cases, which are no test of the changes, it grew the metal in 19 of the 24 that did (RPBE in 4, and rev-vdW-DF2 in 2 if every adsorbate crowds every other), and wrongly in 3 of the 11 that didn't. It was off by 78 K (16%; +58 K) in 18 lowest reported temperatures of growth, against 47 K for guessing, and by 267 K (50%; +255 K) in 8 of decomposition, or 126 K (24%; +37 K) with graphite, against 86 K. Temperatures outside 50 to 650 °C count as those ends, and without graphite 9 of the 15 precursors didn't decompose below 650 °C. Most of the processes that grew the metal burn the ligands of Ru, Rh or Ir, and none confirms the model's growth from a chloride, or of a silicide or an aluminide. The model also missed our pass mark on published processes for Co, Cu, Ni, Pt, W and four nitrides, with no silicide or aluminide among them. They were listed beforehand, but the model was then changed after runs on closely related cycles, and a few weren't calculated. In rev-vdW-DF2 it grew the metal in 13 of 15 that did (7 if every adsorbate crowds every other, and 4 in RPBE), though two of those were only a Cu precursor's own decomposition. The count stayed at 13 until more of nitrogen's steps were added, which made it 14, but that came after these results had been seen, so the gain is no test. It grew the metal in just 2 of 12 more that had been set aside as poorer tests. It grew a conducting nitride in 2 of 10 that did, and only from 450 °C. Of 28 that gave an oxide, another nitride or nothing, it wrongly grew the conductor in 11 (4 with that crowding), and nothing in 14. With O₂ or O₃ as the only co-reactant, all 12 processes of Co, Cu, Ni and W really gave oxides, but it gave the metal in 7. It was off by a mean 122 K (23% of the absolute temperature; +89 K with its sign) in 11 lowest reported temperatures of growth, most of all on the nitrides, against 79 K for guessing their median. In 11 temperatures of decomposition, many only bounds and none on Cu or Ni, it was off by 264 K (51%; +264 K), or 135 K (26%; +84 K) with graphite, against 66 K. Those figures count as 650 °C the 2 that didn't grow below that, and the 7 that didn't decompose (1 with graphite)."], "members": [{"member": "Mo((CH3)3CN)2(N(CH3)2)2", "note": "No temperature can be given in RPBE. Any metal from the precursor by itself grows at this compound face's rates, though it would soon cover the face, so such growth may be false. The precursor's carbon has no sink in the model's main runs, so any that stays shuts the face, and limits the growth by assumption. A lack of deposition by the precursor alone, or a window's upper end, is therefore no sign that it's stable. In the other limit, if its carbon can also become graphite with no barrier, which may be too easy, the precursor alone first goes on depositing at 550 °C in rev-vdW-DF2. Only bare C atoms and chains become graphite, so any other fragments can jam the face, and delay that by over 100 K. Near or below the simulated amounts of N*, DFT's layers rebuild the face or react, so their saturation is unsure, and a real face may go on reacting.", "r²SCAN+rVV10": 923.0}, {"member": "Mo(C6H6)2", "note": "No temperature can be given in RPBE. The precursor's carbon has no sink in the model's main runs, so any that stays shuts the face, and limits the growth by assumption. A lack of deposition by the precursor alone, or a window's upper end, is therefore no sign that it's stable. In the other limit, if its carbon can also become graphite with no barrier, which may be too easy, the precursor alone first goes on depositing at 525 °C in rev-vdW-DF2. Only bare C atoms and chains become graphite, so any other fragments can jam the face, and delay that by over 100 K."}, {"member": "Mo(CO)6", "note": "No temperature can be given in rev-vdW-DF2, r²SCAN+rVV10, optB88-vdW and RPBE. The precursor's carbon has no sink in the model's main runs, so any that stays shuts the face, and limits the growth by assumption. A lack of deposition by the precursor alone, or a window's upper end, is therefore no sign that it's stable. In the other limit, if its carbon can also become graphite with no barrier, which may be too easy, the precursor alone still stops up to 650 °C in rev-vdW-DF2. Other residues, or fragments that don't reach bare C, can still shut the face, so that is no sign of stability either."}, {"member": "Mo(N(CH3)2)4", "note": "No temperature can be given in RPBE. Perhaps lower in rev-vdW-DF2 and optB88-vdW. Any metal from the precursor by itself grows at this compound face's rates, though it would soon cover the face, so such growth may be false. The precursor's carbon has no sink in the model's main runs, so any that stays shuts the face, and limits the growth by assumption. A lack of deposition by the precursor alone, or a window's upper end, is therefore no sign that it's stable. In the other limit, if its carbon can also become graphite with no barrier, which may be too easy, the precursor alone first goes on depositing at 50 °C in rev-vdW-DF2. Only bare C atoms and chains become graphite, so any other fragments can jam the face, and delay that by over 100 K. Near or below the simulated amounts of N*, DFT's layers rebuild the face or react, so their saturation is unsure, and a real face may go on reacting.", "rev-vdW-DF2": 323.0, "r²SCAN+rVV10": 348.0, "optB88-vdW": 323.0}, {"member": "MoH2Cp2", "note": "No temperature can be given in RPBE. Any metal from the precursor by itself grows at this compound face's rates, though it would soon cover the face, so such growth may be false. The precursor's carbon has no sink in the model's main runs, so any that stays shuts the face, and limits the growth by assumption. A lack of deposition by the precursor alone, or a window's upper end, is therefore no sign that it's stable. In the other limit, if its carbon can also become graphite with no barrier, which may be too easy, the precursor alone first goes on depositing at 450 °C in rev-vdW-DF2. Only bare C atoms and chains become graphite, so any other fragments can jam the face, and delay that by over 100 K.", "optB88-vdW": 698.0}]}, {"quantity": "the width of the film's window of self-limited growth up to 400 °C, in K (25 for each temperature in it)", "methods_and_checks": ["Our own mean-field simulations of thermal ALD on one face of the film, every 25 °C from 50 to 650 °C, with rate constants from plane-wave DFT: rev-vdW-DF2's structures and vibrations, and each functional's single points. Doses are 10 Pa of the precursor for 2 s and 100 Pa of each co-reactant for 10 s. optB88-vdW is close kin to rev-vdW-DF2, and RPBE has no dispersion, which can give a molecule a false barrier to landing. The model has only the film's own surface and buries free carbon only where a quantity says so, so it can miss the decomposition that ends a real window. It assumes that by-products never return, so that an uphill cycle can run, that a dose of Si or B limits itself, and that just one layer of a compound film can react in a cycle, and mixes freely. It also assumes that H and a co-reactant's own species don't crowd the precursor's, though in DFT's layers they do. Many windows rest on that, so a note gives rev-vdW-DF2's value with shared crowding where it differs. Each cycle has its own list of steps, whose choice can change a carbon-bearing precursor's growth hundreds of times, and decide whether there is any. A full layer can jam, since a step's products need their whole size in it, which can give a false lack of growth. Growth can be very sensitive to those sizes: making one residue 7% smaller cut one cycle's a hundredfold, and giving fragments that differ only in H their own sizes, in place of one, moved some onsets by over 200 K, in several functionals alike. Growth counts as the film's where it's near its composition, the precursor doesn't go on depositing with its residues, and no one foreign solid stays favoured, with over one atom a nm² of its foreign elements on the face, through all the doses (in unlimited growth, the precursor's) of the last cycle, or of most of the last ones where they swing. One usually is after some dose, so a real film may be impure. Growth doesn't count as self-limited where a longer dose of the precursor, or of a co-reactant with Al or Zn, was found to raise the deposit steeply, to several layers. All four functionals put every checked deposition from a halide, a carbonyl or RuO4 too far uphill, by about half of its enthalpy's mean size, so a lack of growth, or etching, may be false even where they agree. This model missed our pass mark against published processes (70% of each outcome right, and temperatures within 50 K, better than guessing their median and 75% in order). So did an earlier version, whose cases guided its changes. It ran at its own doses, on flat faces, and is fitted to no case, but wasn't built blind to any. Growth counted, self-limited or not, at any temperature that the paper tried, unless one foreign solid stayed favoured. The figures are rev-vdW-DF2's. Its new cases are too few for a pass. Of 6 processes that grew the metal, it grew it in 3, but all of those are just old cases with one more dose. In 6 that grew an oxide or a nitride, it grew no metal, but nothing else either. For 7 precursors, its temperatures of decomposition were a mean 219 K from the published ones (42% of the absolute temperature; +162 K with its sign), or 120 K (23%; +40 K) if their carbon can become graphite, against 85 K for guessing their median. Many of the published ones are only upper bounds, and one is disputed. On the old cases, which are no test of the changes, it grew the metal in 19 of the 24 that did (RPBE in 4, and rev-vdW-DF2 in 2 if every adsorbate crowds every other), and wrongly in 3 of the 11 that didn't. It was off by 78 K (16%; +58 K) in 18 lowest reported temperatures of growth, against 47 K for guessing, and by 267 K (50%; +255 K) in 8 of decomposition, or 126 K (24%; +37 K) with graphite, against 86 K. Temperatures outside 50 to 650 °C count as those ends, and without graphite 9 of the 15 precursors didn't decompose below 650 °C. Most of the processes that grew the metal burn the ligands of Ru, Rh or Ir, and none confirms the model's growth from a chloride, or of a silicide or an aluminide. The model also missed our pass mark on published processes for Co, Cu, Ni, Pt, W and four nitrides, with no silicide or aluminide among them. They were listed beforehand, but the model was then changed after runs on closely related cycles, and a few weren't calculated. In rev-vdW-DF2 it grew the metal in 13 of 15 that did (7 if every adsorbate crowds every other, and 4 in RPBE), though two of those were only a Cu precursor's own decomposition. The count stayed at 13 until more of nitrogen's steps were added, which made it 14, but that came after these results had been seen, so the gain is no test. It grew the metal in just 2 of 12 more that had been set aside as poorer tests. It grew a conducting nitride in 2 of 10 that did, and only from 450 °C. Of 28 that gave an oxide, another nitride or nothing, it wrongly grew the conductor in 11 (4 with that crowding), and nothing in 14. With O₂ or O₃ as the only co-reactant, all 12 processes of Co, Cu, Ni and W really gave oxides, but it gave the metal in 7. It was off by a mean 122 K (23% of the absolute temperature; +89 K with its sign) in 11 lowest reported temperatures of growth, most of all on the nitrides, against 79 K for guessing their median. In 11 temperatures of decomposition, many only bounds and none on Cu or Ni, it was off by 264 K (51%; +264 K), or 135 K (26%; +84 K) with graphite, against 66 K. Those figures count as 650 °C the 2 that didn't grow below that, and the 7 that didn't decompose (1 with graphite)."], "members": [{"member": "Mo((CH3)3CN)2(N(CH3)2)2", "note": "Any metal from the precursor by itself grows at this compound face's rates, though it would soon cover the face, so such growth may be false. The precursor's carbon has no sink in the model's main runs, so any that stays shuts the face, and limits the growth by assumption. A lack of deposition by the precursor alone, or a window's upper end, is therefore no sign that it's stable. In the other limit, if its carbon can also become graphite with no barrier, which may be too easy, the precursor alone first goes on depositing at 550 °C in rev-vdW-DF2. Only bare C atoms and chains become graphite, so any other fragments can jam the face, and delay that by over 100 K. Near or below the simulated amounts of N*, DFT's layers rebuild the face or react, so their saturation is unsure, and a real face may go on reacting.", "rev-vdW-DF2": 0.0, "r²SCAN+rVV10": 0.0, "optB88-vdW": 0.0, "RPBE": 0.0}, {"member": "Mo(C6H6)2", "note": "The precursor's carbon has no sink in the model's main runs, so any that stays shuts the face, and limits the growth by assumption. A lack of deposition by the precursor alone, or a window's upper end, is therefore no sign that it's stable. In the other limit, if its carbon can also become graphite with no barrier, which may be too easy, the precursor alone first goes on depositing at 525 °C in rev-vdW-DF2. Only bare C atoms and chains become graphite, so any other fragments can jam the face, and delay that by over 100 K. ", "rev-vdW-DF2": 0.0, "r²SCAN+rVV10": 0.0, "optB88-vdW": 0.0, "RPBE": 0.0}, {"member": "Mo(CO)6", "note": "The precursor's carbon has no sink in the model's main runs, so any that stays shuts the face, and limits the growth by assumption. A lack of deposition by the precursor alone, or a window's upper end, is therefore no sign that it's stable. In the other limit, if its carbon can also become graphite with no barrier, which may be too easy, the precursor alone still stops up to 650 °C in rev-vdW-DF2. Other residues, or fragments that don't reach bare C, can still shut the face, so that is no sign of stability either.", "rev-vdW-DF2": 0.0, "r²SCAN+rVV10": 0.0, "optB88-vdW": 0.0, "RPBE": 0.0}, {"member": "Mo(N(CH3)2)4", "note": "Any metal from the precursor by itself grows at this compound face's rates, though it would soon cover the face, so such growth may be false. The precursor's carbon has no sink in the model's main runs, so any that stays shuts the face, and limits the growth by assumption. A lack of deposition by the precursor alone, or a window's upper end, is therefore no sign that it's stable. In the other limit, if its carbon can also become graphite with no barrier, which may be too easy, the precursor alone first goes on depositing at 50 °C in rev-vdW-DF2. Only bare C atoms and chains become graphite, so any other fragments can jam the face, and delay that by over 100 K. Near or below the simulated amounts of N*, DFT's layers rebuild the face or react, so their saturation is unsure, and a real face may go on reacting.", "rev-vdW-DF2": 0.0, "r²SCAN+rVV10": 0.0, "optB88-vdW": 0.0, "RPBE": 0.0}, {"member": "Mo(PF3)6", "rev-vdW-DF2": 0.0, "r²SCAN+rVV10": 0.0, "optB88-vdW": 0.0, "RPBE": 0.0}, {"member": "MoBr4", "note": "Any metal from the precursor by itself grows at this compound face's rates, though it would soon cover the face, so such growth may be false. MoBr3 leaves as fast as its vapour pressure in the model allows at 400 °C in r²SCAN+rVV10. That rate is an upper bound, and the pressure can be several powers of ten off, so any etching, onset or end of growth there is unsure. Up to 400 °C the film is etched as MoBr3 in only some functionals (400 °C in RPBE), so that may be their error. At 400 °C that gas's vapour pressure is about 1e-4 Pa in rev-vdW-DF2, 1e-5 Pa in r²SCAN+rVV10, 1e-4 Pa in optB88-vdW and 1e8 Pa in RPBE. Near or below the simulated amounts of Br*, DFT's layers rebuild the face or react, so their saturation is unsure, and a real face may go on reacting.", "rev-vdW-DF2": 0.0, "r²SCAN+rVV10": 0.0, "optB88-vdW": 0.0, "RPBE": 0.0}, {"member": "MoCl4", "note": "Near or below the simulated amounts of Cl*, DFT's layers rebuild the face or react, so their saturation is unsure, and a real face may go on reacting.", "rev-vdW-DF2": 0.0, "r²SCAN+rVV10": 0.0, "optB88-vdW": 0.0, "RPBE": 0.0}, {"member": "MoCl5", "note": "MoCl4 leaves as fast as its vapour pressure in the model allows at 50 °C in optB88-vdW. That rate is an upper bound, and the pressure can be several powers of ten off, so any etching, onset or end of growth there is unsure. In rev-vdW-DF2 at 375 to 400 °C a dose converts or removes nearly all of the main solid in the one layer within reach, so with a deeper reach it might go on. Near or below the simulated amounts of Cl*, DFT's layers rebuild the face or react, so their saturation is unsure, and a real face may go on reacting.", "rev-vdW-DF2": 0.0, "r²SCAN+rVV10": 0.0, "optB88-vdW": 0.0, "RPBE": 0.0}, {"member": "MoF5", "note": "MoF4 leaves as fast as its vapour pressure in the model allows at 100 °C in rev-vdW-DF2; 150 °C in optB88-vdW. That rate is an upper bound, and the pressure can be several powers of ten off, so any etching, onset or end of growth there is unsure. Near or below the simulated amounts of F*, DFT's layers rebuild the face or react, so their saturation is unsure, and a real face may go on reacting.", "rev-vdW-DF2": 0.0, "r²SCAN+rVV10": 0.0, "optB88-vdW": 0.0, "RPBE": 0.0}, {"member": "MoF6", "note": "Near or below the simulated amounts of F*, DFT's layers rebuild the face or react, so their saturation is unsure, and a real face may go on reacting.", "rev-vdW-DF2": 0.0, "r²SCAN+rVV10": 0.0, "optB88-vdW": 0.0, "RPBE": 0.0}, {"member": "MoH2Cp2", "note": "Any metal from the precursor by itself grows at this compound face's rates, though it would soon cover the face, so such growth may be false. The precursor's carbon has no sink in the model's main runs, so any that stays shuts the face, and limits the growth by assumption. A lack of deposition by the precursor alone, or a window's upper end, is therefore no sign that it's stable. In the other limit, if its carbon can also become graphite with no barrier, which may be too easy, the precursor alone first goes on depositing at 450 °C in rev-vdW-DF2. Only bare C atoms and chains become graphite, so any other fragments can jam the face, and delay that by over 100 K.", "rev-vdW-DF2": 0.0, "r²SCAN+rVV10": 0.0, "optB88-vdW": 0.0, "RPBE": 0.0}, {"member": "MoI4", "note": "Any metal from the precursor by itself grows at this compound face's rates, though it would soon cover the face, so such growth may be false. MoI3 leaves as fast as its vapour pressure in the model allows at 425 °C in r²SCAN+rVV10. That rate is an upper bound, and the pressure can be several powers of ten off, so any etching, onset or end of growth there is unsure. In rev-vdW-DF2 MoI4's dose is over 10,000 times its vapour pressure at 50 to 75 °C, so it would probably just condense there. The model doesn't let it, so any growth there may be false. Near or below the simulated amounts of I*, DFT's layers rebuild the face or react, so their saturation is unsure, and a real face may go on reacting.", "rev-vdW-DF2": 0.0, "r²SCAN+rVV10": 0.0, "optB88-vdW": 0.0, "RPBE": 0.0}, {"member": "MoO2Br2", "note": "MoOBr3 or SiO leaves as fast as its vapour pressure in the model allows at 550 to 625 °C in rev-vdW-DF2; 75 and 550 to 600 °C in optB88-vdW. That rate is an upper bound, and the pressure can be several powers of ten off, so any etching, onset or end of growth there is unsure. Near or below the simulated amounts of O*, DFT's layers rebuild the face or react, so their saturation is unsure, and a real face may go on reacting.", "rev-vdW-DF2": 0.0, "r²SCAN+rVV10": 0.0, "optB88-vdW": 0.0, "RPBE": 0.0}, {"member": "MoO2Cl2", "note": "SiO leaves as fast as its vapour pressure in the model allows at 575 to 600 °C in rev-vdW-DF2; 575 to 650 °C in optB88-vdW. That rate is an upper bound, and the pressure can be several powers of ten off, so any etching, onset or end of growth there is unsure. Near or below the simulated amounts of O*, DFT's layers rebuild the face or react, so their saturation is unsure, and a real face may go on reacting.", "rev-vdW-DF2": 0.0, "r²SCAN+rVV10": 0.0, "optB88-vdW": 0.0, "RPBE": 0.0}, {"member": "MoOCl4", "note": "SiO leaves as fast as its vapour pressure in the model allows at 625 to 650 °C in optB88-vdW. That rate is an upper bound, and the pressure can be several powers of ten off, so any etching, onset or end of growth there is unsure. Near or below the simulated amounts of Cl* and O*, DFT's layers rebuild the face or react, so their saturation is unsure, and a real face may go on reacting.", "rev-vdW-DF2": 0.0, "r²SCAN+rVV10": 0.0, "optB88-vdW": 0.0, "RPBE": 0.0}], "agreement": {"margin": 25.0, "all methods but RPBE": {"on_each_member's_sign": {"agree": 0, "disagree": 0, "too_close_to_tell": 15}, "on_each_pair's_order": {"agree": 0, "disagree": 0, "too_close_to_tell": 105}}, "all methods": {"on_each_member's_sign": {"agree": 0, "disagree": 0, "too_close_to_tell": 15}, "on_each_pair's_order": {"agree": 0, "disagree": 0, "too_close_to_tell": 105}}, "r²SCAN+rVV10 against rev-vdW-DF2": {"on_each_member's_sign": {"agree": 0, "disagree": 0, "too_close_to_tell": 15}, "on_each_pair's_order": {"agree": 0, "disagree": 0, "too_close_to_tell": 105}, "mean_difference": 0.0, "mean_absolute_difference_as_percent_of_the_mean_size": null, "mean_absolute_difference_in_changes_between_members_as_percent_of_their_mean_size": null}, "optB88-vdW against rev-vdW-DF2": {"on_each_member's_sign": {"agree": 0, "disagree": 0, "too_close_to_tell": 15}, "on_each_pair's_order": {"agree": 0, "disagree": 0, "too_close_to_tell": 105}, "mean_difference": 0.0, "mean_absolute_difference_as_percent_of_the_mean_size": null, "mean_absolute_difference_in_changes_between_members_as_percent_of_their_mean_size": null}, "RPBE against rev-vdW-DF2": {"on_each_member's_sign": {"agree": 0, "disagree": 0, "too_close_to_tell": 15}, "on_each_pair's_order": {"agree": 0, "disagree": 0, "too_close_to_tell": 105}, "mean_difference": 0.0, "mean_absolute_difference_as_percent_of_the_mean_size": null, "mean_absolute_difference_in_changes_between_members_as_percent_of_their_mean_size": null}}}]}